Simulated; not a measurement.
{"series": "Competing phases: a (hkl) superlattice of rutile TiO₂ and GeO₂, with 7 and 1 planes of cations in turn, stress-free", "what_changes": "the layers' plane", "about": "These values are gathered from the members' own records, and the series may have further members that aren't given here. A pair of members is compared in the methods that have both. The methods disagree on it if two put it in opposite orders, each by more than any stated margin, and it's otherwise too close to tell if one is within that margin. Signs are counted likewise. A percentage is null where the mean size is within the margin. Agreement between methods doesn't show that they're right.", "quantities": [{"quantity": "its energy over the compounds into which it could split, in meV per formula unit", "methods_and_checks": ["DFT in VASP at 0 K, in small ordered cells, from structures that the learned potential PET-MAD proposed. Each functional has its own relaxations, but for HSE06, which is on the r²SCAN+rVV10 structures. For such cells it has no check against measurements."], "members": [{"member": "(001)", "r²SCAN+rVV10": 31.2, "PBEsol": 28.4, "LDA": 31.3, "HSE06": 31.5}, {"member": "(100)", "r²SCAN+rVV10": 6.1, "PBEsol": 1.5, "LDA": 2.2, "HSE06": 8.1}], "agreement": {"margin": 1.5, "all methods": {"on_each_member's_sign": {"agree": 1, "disagree": 0, "too_close_to_tell": 1}, "on_each_pair's_order": {"agree": 1, "disagree": 0}}, "PBEsol against r²SCAN+rVV10": {"on_each_member's_sign": {"agree": 1, "disagree": 0, "too_close_to_tell": 1}, "on_each_pair's_order": {"agree": 1, "disagree": 0}, "mean_difference": -3.7, "mean_absolute_difference_as_percent_of_the_mean_size": 19.8, "mean_absolute_difference_in_changes_between_members_as_percent_of_their_mean_size": 7.2}, "LDA against r²SCAN+rVV10": {"on_each_member's_sign": {"agree": 2, "disagree": 0}, "on_each_pair's_order": {"agree": 1, "disagree": 0}, "mean_difference": -1.9, "mean_absolute_difference_as_percent_of_the_mean_size": 10.7, "mean_absolute_difference_in_changes_between_members_as_percent_of_their_mean_size": 15.9}, "HSE06 against r²SCAN+rVV10": {"on_each_member's_sign": {"agree": 2, "disagree": 0}, "on_each_pair's_order": {"agree": 1, "disagree": 0}, "mean_difference": 1.15, "mean_absolute_difference_as_percent_of_the_mean_size": 6.2, "mean_absolute_difference_in_changes_between_members_as_percent_of_their_mean_size": 6.8}}}]}